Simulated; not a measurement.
{"material": "R-3m SmSI(0001) on P-4m2 Si₃Ge(110) [diamond structure (100)]", "family": "junctions of semiconductors and insulators", "design": {"substrate": "Si3Ge", "film": "SmSI", "fit": 1}, "method": "One abrupt interface between two stoichiometric slabs in vacuum, at 0 K, with the film strained to the substrate. Indices are on the axes of each space group's standard setting. Each crystal was relaxed beforehand in r²SCAN+rVV10 in VASP. The learned potential PET-MAD ranked its faces and endings, and with D3 chose the arrangement, and but for magnetic metals and some other magnets set the film's thinning and inner displacements and each slab's far face, which DFT holds as they are. r²SCAN+rVV10 in our DFT code (PAW, 480 eV, dipole correction) relaxed up to 6 Å on each side of the interface, and the same atoms of each slab alone, for up to three pairs of endings. The values are those of the pair with the highest work of separation less the cost of its two cuts, which is the potential's less what the bare slabs gain in DFT. Band edges are those of the unstrained bulk crystals in HSE06, plus any spin–orbit shift from r²SCAN in VASP, lined up by the atoms' potentials in each slab's middle, and followed to the interface along any field there.", "check_against_measurements": {"summary": "The valence offsets were compared with published measurements on 103 pairs, whatever face was measured, and the conduction offsets on 40, many of them derived from measured gaps. They were 0.91 and 0.93 eV off (root mean square). Half of the valence offsets were within 0.38 eV, but 19 missed by over 1 eV, and the worst by 3.9 eV. Sorted afterwards, those with a face that is said to be made neutral by a partly filled plane, or with a warning of a field, did no better than predicting no change, and those with a gap of over 6 eV were about 1.2 eV off. The work and the dipole are unchecked. About a fifth of the library was added after this comparison: most of its magnets, ordered alloys and semimetals, every crystal of over 24 atoms, and those with Pr, Nd or a noble gas.", "properties": {"valence offset": {"bar": "missed, with a mean error in a change of 0.92 eV, against a bar of 0.35 and 1.76 for predicting no change", "least_change_taken_as_resolved": "0.95 eV"}, "conduction offset": {"bar": "missed, with a mean error in a change of 0.70 eV, against a bar of 0.35 and 1.42 for predicting no change", "least_change_taken_as_resolved": "0.95 eV"}}}, "known_limit": "Where our DFT code holds a lanthanide's 4f shell in the core, it uses pslibrary's PAW files with an added f projector. That projector was set by agreement with VASP, so a repeat in VASP isn't wholly independent.", "warnings": ["Under this face, Si₃Ge's ordered cell has planes with unlike shares of Si and Ge, where a random alloy's are alike. So its bare levels and the values belong to this ordering and ending, and needn't be the alloy's.", "The 4f electrons of Sm are held in the core, as for a trivalent atom, by pslibrary's PAW files with an added f projector that was set by agreement with VASP.", "Si₃Ge is a small ordered cell, which stands for a crystal whose mixed atoms are usually disordered. Its gap and band edges may differ from a random one's by a few tenths of an eV.", "Nothing tests how far the two crystals would react in time, or whether this interface could be grown. Other faces, endings or oxygen contents can give very different values."], "caution": "Some of these results are doubtful; see the notes after them.", "substrate": {"formula": "Si3Ge", "space_group": "P-4m2", "lattice_lengths_A": [3.868, 3.868, 5.496], "face": "(110)", "cells_in_the_ending": 1, "outer_planes_before_relaxing": "Si, SiGe at 1.4 Å, Si₂ at 2.7 Å (the cut goes through a plane of Si₂, and leaves it partly filled, with Si)", "on_the_relaxed_bare_face": "each element's outermost atom lies at a depth of 0.0 Å for Si and 1.3 Å for Ge", "hse06_gap_eV": 0.82, "r2scan_rvv10_gap_without_spin_orbit_coupling_eV": 0.47, "spin_orbit_coupling_included": true, "bare_ionisation_energy_eV": 4.97, "bare_electron_affinity_eV": 4.15}, "film": {"formula": "SmSI", "space_group": "R-3m", "lattice_lengths_A": [4.557, 4.557, 32.732], "face": "(0001)", "cells_in_the_ending": 1, "outer_planes_before_relaxing": "I, Sm at 2.0 Å, S at 2.8 Å", "on_the_relaxed_bare_face": "each element's outermost atom lies at a depth of 0.0 Å for I, 2.0 Å for Sm and 2.8 Å for S", "note": "The lattice lengths are the unstrained crystal's, and the bare levels the strained film's.", "hse06_gap_eV": 3.18, "r2scan_rvv10_gap_without_spin_orbit_coupling_eV": 2.68, "spin_orbit_coupling_included": true, "bare_ionisation_energy_eV": 6.59, "bare_electron_affinity_eV": 3.41}, "fit": "5 cells of SmSI(0001) on 3 of Si₃Ge(110), with [10-10] along [1-1-1], in 90.2 Å² and 180 atoms; the film is strained by +2.1% and −1.8% in the plane and +0.1% along its normal", "values": {"valence_offset_eV": -2.16, "conduction_offset_eV": 0.19, "work_of_separation_J_per_m2": 0.19, "shortest_distance_across_A": 3.21, "interface_dipole_eV": -0.54, "alignment": "straddling (type I), with the lower conduction edge in Si₃Ge and the higher valence edge in Si₃Ge"}, "standard_errors": {}, "definitions": {"valence_offset_eV": "The film's valence edge less the substrate's.", "conduction_offset_eV": "The film's conduction edge less the substrate's.", "work_of_separation_J_per_m2": "The energy to part the interface into two relaxed slabs, with the film still strained.", "shortest_distance_across_A": "The shortest distance between an atom of the substrate and one of the film.", "interface_dipole_eV": "How far joining raises the film's levels against the substrate's, from where a common vacuum level puts them."}, "search": ["the learned potential PET-MAD, with D3's dispersion, relaxed 32 placings, and has a work of separation of 0.21 J/m² for this one", "Si₃Ge ends, before relaxing and in one cell of its face, in Si, SiGe at 1.4 Å, Si₂ at 2.7 Å (the cut goes through a plane of Si₂, and leaves it partly filled, with Si)", "SmSI ends, before relaxing and in one cell of its face, in I, Sm at 2.0 Å, S at 2.8 Å", "Si₃Ge's indices are on its ordered cell's axes, and its (110) is the (100) face of its parent diamond structure", "the far face of Si₃Ge, away from the interface, is capped with hydrogen, which the count of atoms includes", "the potential has no spin, and was given Y in place of Sm"], "other_endings": [], "bonding": "shortest distance across 3.21 Å (I–Si, the film's atom first); contacts within 1.17 times their covalent radii and 0.7 Å of both atoms' shortest: none", "structure": {"cell_A": [[5.47, 5.496, 0.0], [-10.941, 5.496, 0.0], [0.0, 0.0, 60.48]], "symbols": "Si Ge Si Si Si Ge Si Si Si Ge Si Si Si Ge Si Si Si Ge Si Si Si Ge Si Si Si Ge Si Si Si Ge Si Si Si Ge Si Si H H H H Si Ge Si Si Si Ge Si Si Si Ge Si Si Si Ge Si Si Si Ge Si Si Si Ge Si Si Si Ge Si Si Si Ge Si Si Si Ge Si Si H H H H Si Ge Si Si Si Ge Si Si Si Ge Si Si Si Ge Si Si Si Ge Si Si Si Ge Si Si Si Ge Si Si Si Ge Si Si Si Ge Si Si H H H H I Sm S S Sm I I Sm S S Sm I I Sm S S Sm I I Sm S S Sm I I Sm S S Sm I I Sm S S Sm I I Sm S S Sm I I Sm S S Sm I I Sm S S Sm I I Sm S S Sm I", "substrate_atoms": 120, "positions_from_the_learned_potential_A": [[-1.43, 6.9, 8.14], [-5.54, 5.57, 9.5], [-2.69, 8.21, 9.55], [-4.12, 6.9, 10.87], [-6.82, 4.1, 10.87], [-2.74, 5.49, 12.23], [-5.46, 8.25, 12.25], [-1.37, 6.9, 13.6], [-4.1, 9.59, 13.61], [-5.47, 5.5, 14.98], [-2.74, 8.24, 14.98], [-4.1, 6.9, 16.34], [-6.84, 4.09, 16.34], [-2.74, 5.5, 17.71], [-5.47, 8.24, 17.71], [-1.37, 6.9, 19.08], [-4.1, 9.59, 19.08], [-5.47, 5.5, 20.45], [-2.74, 8.24, 20.45], [-4.1, 6.9, 21.82], [-6.84, 4.09, 21.82], [-2.74, 5.5, 23.18], [-5.47, 8.24, 23.18], [-1.37, 6.9, 24.55], [-4.1, 9.59, 24.55], [-5.47, 5.5, 25.92], [-2.74, 8.24, 25.92], [-4.08, 6.89, 27.26], [-6.87, 4.11, 27.32], [-2.72, 5.48, 28.6], [-5.44, 8.21, 28.63], [-1.34, 6.85, 30.03], [-4.07, 9.48, 30.08], [-5.14, 5.71, 31.6], [-2.85, 7.99, 31.45], [-6.29, 3.56, 31.99], [-2.29, 6.05, 7.27], [-0.57, 7.74, 7.26], [-4.7, 4.77, 8.51], [-3.51, 9.06, 8.65], [-6.9, 6.9, 8.14], [-0.07, 0.07, 9.5], [-8.16, 8.21, 9.55], [1.35, 1.4, 10.87], [-6.82, 9.6, 10.87], [-8.21, 5.49, 12.23], [0.01, 2.76, 12.25], [-6.84, 6.9, 13.6], [1.37, 4.09, 13.61], [0.0, 0.0, 14.98], [2.74, 2.75, 14.98], [1.37, 1.4, 16.34], [-6.84, 9.59, 16.34], [-8.21, 5.5, 17.71], [-0.0, 2.75, 17.71], [-6.84, 6.9, 19.08], [1.37, 4.09, 19.08], [0.0, 0.0, 20.45], [2.74, 2.75, 20.45], [1.37, 1.4, 21.82], [-6.84, 9.59, 21.82], [-8.21, 5.5, 23.18], [-0.0, 2.75, 23.18], [-6.84, 6.9, 24.55], [1.37, 4.09, 24.55], [0.0, 0.0, 25.92], [2.74, 2.75, 25.92], [1.38, 1.39, 27.32], [-6.85, 9.59, 27.31], [-8.21, 5.51, 28.76], [0.02, 2.72, 28.71], [-6.7, 6.86, 30.1], [1.34, 4.16, 30.06], [-5.9, 10.55, 31.23], [-7.77, 8.67, 31.15], [3.5, 4.58, 32.98], [-7.76, 6.05, 7.27], [-6.04, 7.74, 7.26], [-4.7, 10.26, 8.51], [1.96, 3.56, 8.65], [-1.43, 1.4, 8.14], [-0.07, 5.57, 9.5], [-2.69, 2.71, 9.55], [1.35, 6.9, 10.87], [-1.34, 4.1, 10.87], [2.73, 5.49, 12.23], [-5.46, 2.76, 12.25], [-1.37, 1.41, 13.6], [-4.1, 4.09, 13.61], [-0.0, 5.5, 14.98], [-2.74, 2.75, 14.98], [1.37, 6.9, 16.34], [-1.37, 4.09, 16.34], [2.74, 5.5, 17.71], [-5.47, 2.75, 17.71], [-1.37, 1.4, 19.08], [-4.1, 4.09, 19.08], [-0.0, 5.5, 20.45], [-2.74, 2.75, 20.45], [1.37, 6.9, 21.82], [-1.37, 4.09, 21.82], [2.74, 5.5, 23.18], [-5.47, 2.75, 23.18], [-1.37, 1.4, 24.55], [-4.1, 4.09, 24.55], [-0.0, 5.5, 25.92], [-2.74, 2.75, 25.92], [1.34, 6.94, 27.25], [-1.34, 4.06, 27.3], [2.67, 5.54, 28.62], [-5.48, 2.76, 28.64], [-1.43, 1.4, 30.05], [-4.11, 4.13, 30.03], [-0.29, 5.24, 31.55], [0.83, 7.36, 32.13], [-2.64, 2.9, 31.42], [3.18, 6.05, 7.27], [-0.57, 2.25, 7.26], [0.78, 4.77, 8.51], [-3.51, 3.56, 8.65], [-2.26, 2.94, 53.22], [-2.97, 5.53, 51.27], [-0.44, 4.77, 50.56], [-2.93, 5.58, 48.55], [-0.4, 4.82, 47.8], [-1.12, 7.4, 45.79], [-2.97, 5.53, 42.46], [-0.41, 4.82, 40.46], [-1.16, 7.35, 39.7], [-0.35, 4.88, 37.67], [-2.2, 3.03, 37.0], [-2.92, 5.55, 35.06], [-9.91, 5.14, 53.22], [0.31, 2.23, 51.27], [-8.1, 6.96, 50.56], [0.35, 2.28, 48.55], [-8.06, 7.01, 47.8], [2.16, 4.1, 45.79], [0.31, 2.23, 42.46], [-8.07, 7.02, 40.46], [2.12, 4.06, 39.7], [-7.98, 7.08, 37.65], [-9.86, 5.26, 37.0], [0.36, 2.3, 35.0], [2.12, 4.04, 53.22], [1.4, 6.63, 51.27], [3.93, 5.87, 50.56], [1.44, 6.68, 48.55], [3.97, 5.92, 47.8], [-2.21, 3.0, 45.79], [1.4, 6.63, 42.46], [3.97, 5.92, 40.46], [-2.25, 2.96, 39.7], [3.99, 5.94, 37.6], [2.13, 4.08, 37.0], [1.31, 6.81, 35.04], [-1.16, 7.34, 53.22], [-7.35, 4.43, 51.27], [-4.82, 3.67, 50.56], [-7.31, 4.48, 48.55], [-4.78, 3.72, 47.8], [-5.5, 6.3, 45.79], [-7.35, 4.43, 42.46], [-4.79, 3.72, 40.46], [-5.54, 6.26, 39.7], [-4.74, 3.72, 37.69], [-1.18, 7.41, 37.01], [-7.3, 4.48, 35.05], [-5.54, 6.24, 53.22], [-6.26, 8.82, 51.27], [-3.73, 8.06, 50.56], [-6.22, 8.87, 48.55], [-3.69, 8.11, 47.8], [-9.87, 5.2, 45.79], [-6.26, 8.83, 42.46], [-3.69, 8.11, 40.46], [-9.91, 5.16, 39.7], [-3.7, 8.18, 37.66], [-5.45, 6.22, 37.02], [-6.01, 8.74, 34.94]], "relaxed_positions_A": [[-1.43, 6.9, 8.14], [-5.54, 5.57, 9.5], [-2.69, 8.21, 9.55], [-4.12, 6.9, 10.87], [-6.82, 4.1, 10.87], [-2.74, 5.49, 12.23], [-5.46, 8.25, 12.25], [-1.37, 6.9, 13.6], [-4.1, 9.59, 13.61], [-5.47, 5.5, 14.98], [-2.74, 8.24, 14.98], [-4.1, 6.9, 16.34], [-6.84, 4.09, 16.34], [-2.74, 5.5, 17.71], [-5.47, 8.24, 17.71], [-1.37, 6.9, 19.08], [-4.1, 9.59, 19.08], [-5.47, 5.5, 20.45], [-2.74, 8.24, 20.45], [-4.1, 6.9, 21.82], [-6.84, 4.09, 21.82], [-2.74, 5.5, 23.18], [-5.47, 8.24, 23.18], [-1.37, 6.9, 24.55], [-4.1, 9.59, 24.55], [-5.47, 5.5, 25.92], [-2.74, 8.24, 25.92], [-4.09, 6.88, 27.25], [-6.9, 4.15, 27.31], [-2.75, 5.48, 28.63], [-5.43, 8.22, 28.62], [-1.45, 6.94, 30.0], [-4.1, 9.47, 30.1], [-5.09, 5.81, 31.65], [-2.89, 8.03, 31.54], [-6.4, 3.78, 31.9], [-2.29, 6.05, 7.27], [-0.57, 7.74, 7.26], [-4.7, 4.77, 8.51], [-3.51, 9.06, 8.65], [-6.9, 6.9, 8.14], [-0.07, 0.07, 9.5], [-8.16, 8.21, 9.55], [1.35, 1.4, 10.87], [-6.82, 9.6, 10.87], [-8.21, 5.49, 12.23], [0.01, 2.76, 12.25], [-6.84, 6.9, 13.6], [1.37, 4.09, 13.61], [0.0, 0.0, 14.98], [2.74, 2.75, 14.98], [1.37, 1.4, 16.34], [-6.84, 9.59, 16.34], [-8.21, 5.5, 17.71], [0.0, 2.75, 17.71], [-6.84, 6.9, 19.08], [1.37, 4.09, 19.08], [0.0, 0.0, 20.45], [2.74, 2.75, 20.45], [1.37, 1.4, 21.82], [-6.84, 9.59, 21.82], [-8.21, 5.5, 23.18], [0.0, 2.75, 23.18], [-6.84, 6.9, 24.55], [1.37, 4.09, 24.55], [0.0, 0.0, 25.92], [2.74, 2.75, 25.92], [1.37, 1.41, 27.35], [-6.82, 9.57, 27.27], [-8.22, 5.53, 28.81], [-0.01, 2.76, 28.74], [-6.67, 6.89, 30.12], [1.45, 4.12, 30.05], [-5.82, 10.58, 31.4], [-7.77, 8.62, 31.3], [3.31, 4.8, 32.86], [-7.76, 6.05, 7.27], [-6.04, 7.74, 7.26], [-4.7, 10.26, 8.51], [1.96, 3.56, 8.65], [-1.43, 1.4, 8.14], [-0.07, 5.57, 9.5], [-2.69, 2.71, 9.55], [1.35, 6.9, 10.87], [-1.34, 4.1, 10.87], [2.73, 5.49, 12.23], [-5.46, 2.76, 12.25], [-1.37, 1.41, 13.6], [-4.1, 4.09, 13.61], [0.0, 5.5, 14.98], [-2.74, 2.75, 14.98], [1.37, 6.9, 16.34], [-1.37, 4.09, 16.34], [2.74, 5.5, 17.71], [-5.47, 2.75, 17.71], [-1.37, 1.4, 19.08], [-4.1, 4.09, 19.08], [0.0, 5.5, 20.45], [-2.74, 2.75, 20.45], [1.37, 6.9, 21.82], [-1.37, 4.09, 21.82], [2.74, 5.5, 23.18], [-5.47, 2.75, 23.18], [-1.37, 1.4, 24.55], [-4.1, 4.09, 24.55], [0.0, 5.5, 25.92], [-2.74, 2.75, 25.92], [1.34, 6.93, 27.27], [-1.36, 4.08, 27.31], [2.74, 5.51, 28.58], [-5.53, 2.78, 28.63], [-1.37, 1.32, 30.08], [-4.2, 4.16, 30.02], [0.33, 5.9, 31.23], [0.65, 7.67, 32.7], [-3.17, 2.4, 31.16], [3.18, 6.05, 7.27], [-0.57, 2.25, 7.26], [0.78, 4.77, 8.51], [-3.51, 3.56, 8.65], [-2.21, 3.04, 53.91], [-2.93, 5.62, 51.97], [-0.4, 4.86, 51.25], [-2.89, 5.67, 49.24], [-0.36, 4.91, 48.49], [-1.08, 7.5, 46.48], [-2.93, 5.63, 43.15], [-0.36, 4.91, 41.15], [-1.11, 7.45, 40.39], [-0.31, 4.96, 38.34], [-2.15, 3.11, 37.58], [-2.88, 5.66, 35.55], [-9.87, 5.24, 53.91], [0.35, 2.33, 51.97], [-8.06, 7.06, 51.25], [0.39, 2.37, 49.24], [-8.02, 7.11, 48.49], [2.21, 4.2, 46.48], [0.35, 2.33, 43.15], [-8.02, 7.11, 41.15], [2.17, 4.15, 40.39], [-7.97, 7.15, 38.32], [-9.82, 5.3, 37.56], [0.39, 2.38, 35.55], [2.17, 4.14, 53.91], [1.45, 6.72, 51.97], [3.98, 5.96, 51.25], [1.49, 6.77, 49.24], [4.02, 6.01, 48.49], [-2.17, 3.1, 46.48], [1.45, 6.73, 43.15], [4.01, 6.01, 41.15], [-2.21, 3.05, 40.39], [4.06, 6.05, 38.32], [2.21, 4.18, 37.59], [1.48, 6.76, 35.67], [-1.12, 7.43, 53.91], [-7.31, 4.52, 51.97], [-4.78, 3.76, 51.25], [-7.27, 4.57, 49.24], [-4.73, 3.81, 48.49], [-5.45, 6.4, 46.48], [-7.3, 4.53, 43.15], [-4.74, 3.81, 41.15], [-5.49, 6.35, 40.39], [-4.7, 3.85, 38.33], [-1.09, 7.5, 37.58], [-7.26, 4.57, 35.56], [-5.49, 6.34, 53.91], [-6.21, 8.92, 51.97], [-3.68, 8.16, 51.25], [-6.17, 8.97, 49.24], [-3.64, 8.21, 48.49], [-9.83, 5.3, 46.48], [-6.21, 8.93, 43.15], [-3.65, 8.21, 41.15], [-9.87, 5.25, 40.39], [-3.62, 8.26, 38.32], [-5.44, 6.38, 37.56], [-6.15, 8.94, 35.56]], "largest_force_eV_per_A": 0.091}, "notes_on_the_results": {"warnings": ["Alone, the slab of Si₃Ge has states deep in its gap, as a face that isn't fully reconstructed does. Its bare levels, the dipole and the work may therefore be far from a real surface's, and so may the line-up where the crystals hardly bond.", "The joined cell has rearranged, moving an atom of Si in Si₃Ge by 2.9 Å, and another search could end elsewhere.", "Alone, the slab of Si₃Ge has rearranged, moving an atom of Si by 2.5 Å, much as in the joined cell. Its bare levels are that slab's, and the work is measured against it."]}, "run_times": ["structure search with the learned potential PET-MAD and D3 (180 atoms): 523 s on 16 vCPUs (AMD EPYC).", "r²SCAN+rVV10 potentials and edges of a bulk crystal in our DFT code, 2 runs (4 to 6 atoms): 4 to 8 s each on 16 vCPUs (AMD EPYC).", "HSE06 band edges of a bulk crystal in our DFT code (4 atoms): 7 s on 16 vCPUs (AMD EPYC).", "HSE06 band edges of a bulk crystal in our DFT code (6 atoms): 45 s on 16 vCPUs (AMD EPYC).", "r²SCAN+rVV10 relaxation of a slab in our DFT code, 4 runs (60 to 180 atoms): 91 to 1,453 s each on 16 vCPUs (Intel Xeon).", "r²SCAN+rVV10 single point of a slab in our DFT code, 3 runs (60 to 180 atoms): 28 to 308 s each on 16 vCPUs (Intel Xeon)."]}